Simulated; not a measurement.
{"material": "I4/mmm Ba₂SnO₄(001) on F-43m ScPtSb(100)", "family": "junctions of semiconductors and insulators", "design": {"substrate": "ScPtSb", "film": "Ba2SnO4", "fit": 1}, "method": "One abrupt interface between two stoichiometric slabs in vacuum, at 0 K, with the film strained to the substrate. Indices are on the axes of each space group's standard setting. Each crystal was relaxed beforehand in r²SCAN+rVV10 in VASP. The learned potential PET-MAD ranked its faces and endings, and with D3 chose the arrangement, and but for magnetic metals and some other magnets set the film's thinning and inner displacements and each slab's far face, which DFT holds as they are. r²SCAN+rVV10 in our DFT code (PAW, 480 eV, dipole correction) relaxed up to 6 Å on each side of the interface, and the same atoms of each slab alone, for up to three pairs of endings. The values are those of the pair with the highest work of separation less the cost of its two cuts, which is the potential's less what the bare slabs gain in DFT. Band edges are those of the unstrained bulk crystals in HSE06, plus any spin–orbit shift from r²SCAN in VASP, lined up by the atoms' potentials in each slab's middle, and followed to the interface along any field there.", "check_against_measurements": {"summary": "The valence offsets were compared with published measurements on 103 pairs, whatever face was measured, and the conduction offsets on 40, many of them derived from measured gaps. They were 0.91 and 0.93 eV off (root mean square). Half of the valence offsets were within 0.38 eV, but 19 missed by over 1 eV, and the worst by 3.9 eV. Sorted afterwards, those with a face that is said to be made neutral by a partly filled plane, or with a warning of a field, did no better than predicting no change, and those with a gap of over 6 eV were about 1.2 eV off. The work and the dipole are unchecked. About a fifth of the library was added after this comparison: most of its magnets, ordered alloys and semimetals, every crystal of over 24 atoms, and those with Pr, Nd or a noble gas.", "properties": {"valence offset": {"bar": "missed, with a mean error in a change of 0.92 eV, against a bar of 0.35 and 1.76 for predicting no change", "least_change_taken_as_resolved": "0.95 eV"}, "conduction offset": {"bar": "missed, with a mean error in a change of 0.70 eV, against a bar of 0.35 and 1.42 for predicting no change", "least_change_taken_as_resolved": "0.95 eV"}}}, "known_limit": "Our DFT code often warns that a k-mesh, which is shifted off Γ, lacks the crystal's symmetry. For 107 bulk crystals with that warning, the HSE06 gaps were within 0.1 eV of VASP's. Its effect on the slabs is untested.", "warnings": ["Nothing tests how far the two crystals would react in time, or whether this interface could be grown. Other faces, endings or oxygen contents can give very different values."], "caution": "Some of these results are doubtful; see the notes after them.", "substrate": {"formula": "ScPtSb", "space_group": "F-43m", "lattice_lengths_A": [6.338, 6.338, 6.338], "face": "(100)", "cells_in_the_ending": 2, "outer_planes_before_relaxing": "Pt, Sc₂Sb₂ at 1.6 Å", "on_the_relaxed_bare_face": "each element's outermost atom lies at a depth of 0.0 Å for Pt, 1.0 Å for Sb and 1.2 Å for Sc", "hse06_gap_eV": 0.78, "r2scan_rvv10_gap_without_spin_orbit_coupling_eV": 0.75, "spin_orbit_coupling_included": true, "bare_ionisation_energy_eV": 3.99, "bare_electron_affinity_eV": 3.22}, "film": {"formula": "Ba2SnO4", "space_group": "I4/mmm", "lattice_lengths_A": [4.144, 4.144, 13.277], "face": "(001)", "cells_in_the_ending": 1, "outer_planes_before_relaxing": "BaO, SnO₂ at 2.1 Å", "on_the_relaxed_bare_face": "each element's outermost atom lies at a depth of 0.0 Å for O, 0.1 Å for Ba and 2.1 Å for Sn", "note": "The lattice lengths are the unstrained crystal's, and the bare levels the strained film's.", "hse06_gap_eV": 4.42, "r2scan_rvv10_gap_without_spin_orbit_coupling_eV": 3.47, "spin_orbit_coupling_included": true, "bare_ionisation_energy_eV": 4.67, "bare_electron_affinity_eV": 0.25}, "fit": "5 cells of Ba₂SnO₄(001) on 4 of ScPtSb(100), with [120] along [01-1], in 80.4 Å² and 189 atoms; the film is strained by −3.3% and −3.3% in the plane and +2.7% along its normal", "values": {"valence_offset_eV": -2.32, "conduction_offset_eV": 1.33, "work_of_separation_J_per_m2": 0.63, "shortest_distance_across_A": 2.1, "interface_dipole_eV": -1.63, "alignment": "straddling (type I), with the lower conduction edge in ScPtSb and the higher valence edge in ScPtSb"}, "standard_errors": {}, "definitions": {"valence_offset_eV": "The film's valence edge less the substrate's.", "conduction_offset_eV": "The film's conduction edge less the substrate's.", "work_of_separation_J_per_m2": "The energy to part the interface into two relaxed slabs, with the film still strained.", "shortest_distance_across_A": "The shortest distance between an atom of the substrate and one of the film.", "interface_dipole_eV": "How far joining raises the film's levels against the substrate's, from where a common vacuum level puts them."}, "search": ["the learned potential PET-MAD, with D3's dispersion, relaxed 32 placings, and has a work of separation of 0.67 J/m² for this one", "ScPtSb(100) is made neutral by a partly filled outer plane, and ends, before relaxing and in 2 cells of its face, in Pt, Sc₂Sb₂ at 1.6 Å", "Ba₂SnO₄ ends, before relaxing and in one cell of its face, in BaO, SnO₂ at 2.1 Å"], "other_endings": [], "bonding": "shortest distance across 2.10 Å (O–Pt, the film's atom first); contacts within 1.17 times their covalent radii and 0.7 Å of both atoms' shortest: O–Pt 1.2 per nm² at 2.10 Å, Ba–Pt 1.2 per nm² at 3.07 Å, Ba–Sb 2.5 per nm² at 3.81–3.82 Å, Ba–Sc 2.5 per nm² at 4.01–4.03 Å", "structure": {"cell_A": [[0.0, 8.964, 0.0], [-8.964, 0.0, 0.0], [0.0, 0.0, 56.0]], "symbols": "Pt Sc Sb Sc Sb Pt Pt Sc Sb Sc Sb Pt Pt Sc Sb Sc Sb Pt Pt Sc Sb Sc Sb Pt Pt Sc Sb Sc Sb Pt Pt Sc Sb Sc Sb Pt Pt Sc Sb Sc Sb Pt Pt Sc Sb Sc Sb Pt Pt Sc Sb Sc Sb Pt Pt Sc Sb Sc Sb Pt Pt Sc Sb Sc Sb Pt Pt Sc Sb Sc Sb Pt Pt Sc Sb Sc Sb Pt Pt Sc Sb Sc Sb Pt O Ba Sn O O Ba O O Ba Sn O O Ba O O Ba Sn O O Ba O O Ba Sn O O Ba O O Ba Sn O O Ba O O Ba Sn O O Ba O O Ba Sn O O Ba O O Ba Sn O O Ba O O Ba Sn O O Ba O O Ba Sn O O Ba O O Ba Sn O O Ba O O Ba Sn O O Ba O O Ba Sn O O Ba O O Ba Sn O O Ba O O Ba Sn O O Ba O", "substrate_atoms": 84, "positions_from_the_learned_potential_A": [[-2.24, 4.48, 7.19], [-4.51, 4.48, 8.36], [-6.72, 6.55, 8.18], [-8.93, 4.48, 8.37], [-6.72, 2.42, 8.18], [-8.96, 6.72, 9.89], [-8.96, 2.24, 9.89], [-6.72, 2.25, 11.45], [-0.0, 4.48, 11.47], [-2.24, 2.24, 11.44], [-8.96, 0.0, 11.47], [-2.24, 4.48, 13.03], [-6.72, 4.48, 13.03], [-4.48, 4.48, 14.62], [-2.24, 2.24, 14.62], [0.0, 4.48, 14.62], [-6.72, 2.24, 14.62], [0.0, 6.72, 16.2], [0.0, 2.24, 16.2], [-2.24, 6.72, 17.79], [0.0, 4.48, 17.79], [-2.24, 2.24, 17.79], [0.0, 0.0, 17.79], [-2.24, 4.48, 19.37], [-6.72, 4.48, 19.37], [-4.48, 4.48, 20.96], [-2.24, 2.24, 20.96], [0.0, 4.48, 20.96], [-6.72, 2.24, 20.96], [0.0, 6.72, 22.54], [0.0, 2.24, 22.54], [-2.24, 6.73, 24.14], [-0.01, 4.48, 24.09], [-2.25, 2.26, 24.12], [-8.96, 0.0, 24.09], [-2.24, 4.48, 25.69], [-6.75, 4.46, 25.68], [-8.95, 0.08, 27.22], [-2.27, 2.26, 27.34], [-0.02, 4.39, 27.23], [-6.7, 2.22, 27.35], [-0.0, 2.22, 28.81], [-6.72, 8.96, 7.19], [-0.03, 0.0, 8.36], [-2.24, 2.06, 8.18], [-4.45, 0.0, 8.37], [-2.24, 6.9, 8.18], [-4.48, 2.24, 9.89], [-4.48, 6.72, 9.89], [-2.24, 6.73, 11.45], [-4.48, 0.0, 11.47], [-6.72, 6.72, 11.44], [-4.48, 4.48, 11.47], [-6.72, 0.0, 13.03], [-2.24, 0.0, 13.03], [0.0, 0.0, 14.62], [-6.72, 6.72, 14.62], [-4.48, 0.0, 14.62], [-2.24, 6.72, 14.62], [-4.48, 2.24, 16.2], [-4.48, 6.72, 16.2], [-6.72, 2.24, 17.79], [-4.48, 0.0, 17.79], [-6.72, 6.72, 17.79], [-4.48, 4.48, 17.79], [-6.72, 0.0, 19.37], [-2.24, 0.0, 19.37], [0.0, 0.0, 20.96], [-6.72, 6.72, 20.96], [-4.48, 0.0, 20.96], [-2.24, 6.72, 20.96], [-4.48, 2.24, 22.54], [-4.48, 6.72, 22.54], [-6.72, 2.23, 24.12], [-4.48, 8.96, 24.11], [-6.73, 6.71, 24.14], [-4.49, 4.49, 24.11], [-6.73, 0.0, 25.69], [-2.23, 0.03, 25.67], [-4.51, 4.34, 27.2], [-6.96, 6.69, 27.39], [-4.46, 0.16, 27.2], [-2.01, 6.75, 27.38], [-4.49, 6.74, 28.12], [-0.04, 2.18, 48.81], [-6.31, 1.29, 48.76], [-0.04, 2.18, 46.74], [-8.1, 0.39, 46.73], [-7.21, 3.08, 46.74], [-6.31, 1.29, 44.72], [-0.04, 2.19, 44.62], [-6.31, 1.29, 42.05], [-0.03, 2.18, 41.95], [-6.31, 1.29, 39.93], [-7.21, 3.08, 39.93], [-8.1, 0.39, 39.93], [-3.62, 0.39, 37.91], [-6.31, 1.29, 37.82], [-0.03, 2.18, 35.24], [-6.29, 1.29, 35.14], [-0.03, 2.18, 33.18], [-8.12, 0.42, 33.05], [-7.22, 3.06, 33.0], [-6.26, 1.26, 31.05], [-3.66, 0.37, 31.05], [-5.42, 3.98, 48.81], [-2.72, 3.08, 48.76], [-5.41, 3.98, 46.74], [-4.52, 2.18, 46.73], [-3.62, 4.87, 46.74], [-2.72, 3.08, 44.72], [-5.41, 3.98, 44.62], [-2.73, 3.08, 42.05], [-5.41, 3.98, 41.95], [-2.72, 3.08, 39.93], [-3.62, 4.87, 39.93], [-4.52, 2.18, 39.93], [-0.03, 2.18, 37.91], [-2.72, 3.08, 37.82], [-5.46, 3.94, 35.23], [-2.74, 3.08, 35.15], [-5.42, 3.97, 33.12], [-4.52, 2.18, 33.14], [-3.62, 4.86, 33.2], [-2.76, 3.1, 31.05], [-0.04, 2.18, 30.83], [-7.21, 7.56, 48.81], [-4.51, 6.66, 48.76], [-7.21, 7.56, 46.74], [-6.31, 5.77, 46.73], [-5.41, 8.46, 46.74], [-4.52, 6.66, 44.72], [-7.21, 7.56, 44.62], [-4.52, 6.66, 42.05], [-7.21, 7.56, 41.95], [-4.52, 6.66, 39.93], [-5.41, 8.46, 39.93], [-6.31, 5.77, 39.93], [-1.83, 5.77, 37.91], [-4.52, 6.66, 37.82], [-7.23, 7.6, 35.24], [-4.51, 6.67, 35.15], [-7.21, 7.58, 33.14], [-6.33, 5.76, 33.18], [-5.41, 8.46, 33.2], [-4.52, 6.66, 31.17], [-1.82, 5.77, 31.09], [-3.62, 0.39, 48.81], [-0.93, 8.46, 48.76], [-3.62, 0.39, 46.74], [-2.72, 7.56, 46.73], [-1.83, 1.29, 46.74], [-0.93, 8.46, 44.72], [-3.62, 0.39, 44.62], [-0.93, 8.46, 42.05], [-3.62, 0.39, 41.95], [-0.93, 8.46, 39.93], [-1.83, 1.29, 39.93], [-2.73, 7.56, 39.93], [-7.2, 7.56, 37.91], [-0.93, 8.46, 37.82], [-3.57, 0.42, 35.23], [-0.94, 8.45, 35.15], [-3.61, 0.4, 33.12], [-2.71, 7.57, 33.17], [-1.81, 1.3, 33.01], [-1.0, 8.35, 31.06], [-7.22, 7.55, 31.09], [-1.83, 5.77, 48.81], [-8.1, 4.87, 48.76], [-1.83, 5.77, 46.74], [-0.93, 3.98, 46.73], [-0.04, 6.67, 46.74], [-8.1, 4.87, 44.72], [-1.83, 5.77, 44.62], [-8.1, 4.87, 42.05], [-1.83, 5.77, 41.95], [-8.1, 4.87, 39.93], [-0.03, 6.67, 39.93], [-0.93, 3.98, 39.93], [-5.41, 3.98, 37.91], [-8.1, 4.87, 37.82], [-1.81, 5.73, 35.24], [-8.09, 4.89, 35.15], [-1.82, 5.75, 33.14], [-0.91, 3.95, 33.05], [-0.03, 6.67, 33.18], [-8.03, 4.98, 31.07], [-5.37, 3.99, 31.05]], "relaxed_positions_A": [[-2.24, 4.48, 7.19], [-4.51, 4.48, 8.36], [-6.72, 6.55, 8.18], [-8.93, 4.48, 8.37], [-6.72, 2.42, 8.18], [-8.96, 6.72, 9.89], [-8.96, 2.24, 9.89], [-6.72, 2.25, 11.45], [-0.0, 4.48, 11.47], [-2.24, 2.24, 11.44], [-8.96, 0.0, 11.47], [-2.24, 4.48, 13.03], [-6.72, 4.48, 13.03], [-4.48, 4.48, 14.62], [-2.24, 2.24, 14.62], [0.0, 4.48, 14.62], [-6.72, 2.24, 14.62], [0.0, 6.72, 16.2], [0.0, 2.24, 16.2], [-2.24, 6.72, 17.79], [0.0, 4.48, 17.79], [-2.24, 2.24, 17.79], [0.0, 0.0, 17.79], [-2.24, 4.48, 19.37], [-6.72, 4.48, 19.37], [-4.48, 4.48, 20.96], [-2.24, 2.24, 20.96], [0.0, 4.48, 20.96], [-6.72, 2.24, 20.96], [0.0, 6.72, 22.54], [0.0, 2.24, 22.54], [-2.24, 6.73, 24.15], [-0.01, 4.48, 24.09], [-2.24, 2.25, 24.12], [-8.96, -0.0, 24.1], [-2.24, 4.46, 25.66], [-6.74, 4.45, 25.66], [-8.95, 0.09, 27.21], [-2.3, 2.25, 27.36], [-0.01, 4.38, 27.21], [-6.67, 2.22, 27.37], [-0.0, 2.22, 28.8], [-6.72, 8.96, 7.19], [-0.03, 0.0, 8.36], [-2.24, 2.06, 8.18], [-4.45, 0.0, 8.37], [-2.24, 6.9, 8.18], [-4.48, 2.24, 9.89], [-4.48, 6.72, 9.89], [-2.24, 6.73, 11.45], [-4.48, 0.0, 11.47], [-6.72, 6.72, 11.44], [-4.48, 4.48, 11.47], [-6.72, 0.0, 13.03], [-2.24, 0.0, 13.03], [0.0, 0.0, 14.62], [-6.72, 6.72, 14.62], [-4.48, 0.0, 14.62], [-2.24, 6.72, 14.62], [-4.48, 2.24, 16.2], [-4.48, 6.72, 16.2], [-6.72, 2.24, 17.79], [-4.48, 0.0, 17.79], [-6.72, 6.72, 17.79], [-4.48, 4.48, 17.79], [-6.72, 0.0, 19.37], [-2.24, 0.0, 19.37], [0.0, 0.0, 20.96], [-6.72, 6.72, 20.96], [-4.48, 0.0, 20.96], [-2.24, 6.72, 20.96], [-4.48, 2.24, 22.54], [-4.48, 6.72, 22.54], [-6.72, 2.23, 24.13], [-4.48, 8.96, 24.12], [-6.72, 6.72, 24.15], [-4.49, 4.49, 24.12], [-6.72, 0.01, 25.67], [-2.23, 0.03, 25.66], [-4.51, 4.31, 27.22], [-6.97, 6.7, 27.38], [-4.45, 0.17, 27.23], [-1.99, 6.74, 27.38], [-4.48, 6.72, 28.07], [-0.04, 2.19, 48.8], [-6.31, 1.29, 48.74], [-0.03, 2.19, 46.72], [-8.1, 0.4, 46.72], [-7.21, 3.09, 46.72], [-6.31, 1.29, 44.71], [-0.03, 2.19, 44.61], [-6.31, 1.29, 42.03], [-0.03, 2.19, 41.94], [-6.31, 1.29, 39.92], [-7.2, 3.09, 39.92], [-8.1, 0.4, 39.92], [-3.62, 0.4, 37.9], [-6.31, 1.29, 37.81], [-0.03, 2.19, 35.22], [-6.3, 1.3, 35.13], [-0.03, 2.19, 33.14], [-8.12, 0.42, 33.07], [-7.22, 3.08, 33.03], [-6.28, 1.28, 31.05], [-3.66, 0.39, 31.03], [-5.41, 3.98, 48.8], [-2.72, 3.09, 48.74], [-5.41, 3.98, 46.72], [-4.52, 2.19, 46.72], [-3.62, 4.88, 46.72], [-2.72, 3.09, 44.71], [-5.41, 3.99, 44.61], [-2.72, 3.09, 42.03], [-5.41, 3.98, 41.94], [-2.72, 3.09, 39.92], [-3.62, 4.88, 39.92], [-4.52, 2.19, 39.92], [-0.03, 2.19, 37.9], [-2.72, 3.09, 37.81], [-5.44, 3.96, 35.22], [-2.73, 3.08, 35.13], [-5.41, 3.98, 33.1], [-4.51, 2.19, 33.12], [-3.62, 4.88, 33.17], [-2.74, 3.1, 31.04], [-0.03, 2.19, 30.89], [-7.21, 7.57, 48.8], [-4.51, 6.67, 48.74], [-7.21, 7.57, 46.72], [-6.31, 5.78, 46.72], [-5.41, 8.47, 46.72], [-4.52, 6.67, 44.71], [-7.21, 7.57, 44.61], [-4.52, 6.67, 42.03], [-7.2, 7.57, 41.94], [-4.52, 6.67, 39.92], [-5.41, 8.46, 39.92], [-6.31, 5.78, 39.92], [-1.82, 5.78, 37.9], [-4.52, 6.67, 37.81], [-7.22, 7.6, 35.23], [-4.51, 6.67, 35.13], [-7.21, 7.59, 33.13], [-6.32, 5.77, 33.14], [-5.41, 8.47, 33.17], [-4.52, 6.67, 31.14], [-1.8, 5.77, 31.08], [-3.62, 0.4, 48.8], [-0.93, 8.46, 48.74], [-3.62, 0.4, 46.72], [-2.72, 7.57, 46.72], [-1.83, 1.29, 46.72], [-0.93, 8.46, 44.71], [-3.62, 0.4, 44.61], [-0.93, 8.46, 42.03], [-3.62, 0.4, 41.94], [-0.93, 8.46, 39.92], [-1.83, 1.29, 39.92], [-2.72, 7.57, 39.92], [-7.2, 7.57, 37.9], [-0.93, 8.46, 37.81], [-3.58, 0.42, 35.22], [-0.93, 8.46, 35.13], [-3.61, 0.4, 33.1], [-2.71, 7.57, 33.14], [-1.81, 1.3, 33.03], [-0.99, 8.37, 31.06], [-7.23, 7.57, 31.08], [-1.83, 5.77, 48.8], [-8.1, 4.88, 48.74], [-1.83, 5.78, 46.72], [-0.93, 3.98, 46.72], [-0.03, 6.67, 46.72], [-8.1, 4.88, 44.71], [-1.83, 5.78, 44.61], [-8.1, 4.88, 42.03], [-1.83, 5.78, 41.94], [-8.1, 4.88, 39.92], [-0.03, 6.67, 39.92], [-0.93, 3.98, 39.92], [-5.41, 3.98, 37.9], [-8.1, 4.88, 37.81], [-1.81, 5.75, 35.23], [-8.09, 4.88, 35.13], [-1.82, 5.76, 33.13], [-0.91, 3.96, 33.07], [-0.03, 6.67, 33.16], [-8.03, 4.97, 31.07], [-5.37, 4.0, 31.03]], "largest_force_eV_per_A": 0.019}, "notes_on_the_results": {"warnings": ["ScPtSb's bare levels, and so the dipole, are those of its partly filled plane, and may be far from a real surface's. So may the line-up, where the crystals hardly bond."]}, "run_times": ["structure search with the learned potential PET-MAD and D3 (189 atoms): 370 s on 16 vCPUs (AMD EPYC).", "r²SCAN+rVV10 potentials and edges of a bulk crystal in our DFT code, 2 runs (3 to 7 atoms): 5 s each on 16 vCPUs (AMD EPYC).", "HSE06 band edges of a bulk crystal in our DFT code, 2 runs (3 to 7 atoms): 8 to 10 s each on 16 vCPUs (AMD EPYC, Intel Xeon).", "r²SCAN+rVV10 relaxation of a slab in our DFT code, 3 runs (84 to 189 atoms): 63 to 2,809 s each on 16 vCPUs (Intel Xeon).", "r²SCAN+rVV10 single point of a slab in our DFT code (189 atoms): 1,015 s on 60 vCPUs (Intel Xeon).", "r²SCAN+rVV10 single point of a slab in our DFT code, 2 runs (84 to 105 atoms): 76 to 345 s each on 16 vCPUs (AMD EPYC, Intel Xeon)."]}